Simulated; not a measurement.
{"material": "P6₃/mmc MoSe₂(0001) on C2/m Al₂O₃(100)", "family": "junctions of semiconductors and insulators", "design": {"substrate": "Al2O3 C2/m", "film": "MoSe2", "fit": 1}, "method": "One abrupt interface between two stoichiometric slabs in vacuum, at 0 K, with the film strained to the substrate. Indices are on the axes of each space group's standard setting. Each crystal was relaxed beforehand in r²SCAN+rVV10 in VASP. The learned potential PET-MAD ranked its faces and endings, and with D3 chose the arrangement, and but for magnetic metals and some other magnets set the film's thinning and inner displacements and each slab's far face, which DFT holds as they are. r²SCAN+rVV10 in our DFT code (PAW, 480 eV, dipole correction) relaxed up to 6 Å on each side of the interface, and the same atoms of each slab alone, for up to three pairs of endings. The values are those of the pair with the highest work of separation less the cost of its two cuts, which is the potential's less what the bare slabs gain in DFT. Band edges are those of the unstrained bulk crystals in HSE06, plus any spin–orbit shift from r²SCAN in VASP, lined up by the atoms' potentials in each slab's middle, and followed to the interface along any field there.", "check_against_measurements": {"summary": "The valence offsets were compared with published measurements on 103 pairs, whatever face was measured, and the conduction offsets on 40, many of them derived from measured gaps. They were 0.91 and 0.93 eV off (root mean square). Half of the valence offsets were within 0.38 eV, but 19 missed by over 1 eV, and the worst by 3.9 eV. Sorted afterwards, those with a face that is said to be made neutral by a partly filled plane, or with a warning of a field, did no better than predicting no change, and those with a gap of over 6 eV were about 1.2 eV off. The work and the dipole are unchecked. About a fifth of the library was added after this comparison: most of its magnets, ordered alloys and semimetals, every crystal of over 24 atoms, and those with Pr, Nd or a noble gas.", "properties": {"valence offset": {"bar": "missed, with a mean error in a change of 0.92 eV, against a bar of 0.35 and 1.76 for predicting no change", "least_change_taken_as_resolved": "0.95 eV"}, "conduction offset": {"bar": "missed, with a mean error in a change of 0.70 eV, against a bar of 0.35 and 1.42 for predicting no change", "least_change_taken_as_resolved": "0.95 eV"}}}, "known_limit": "Our DFT code often warns that a k-mesh, which is shifted off Γ, lacks the crystal's symmetry. For 107 bulk crystals with that warning, the HSE06 gaps were within 0.1 eV of VASP's. Its effect on the slabs is untested.", "warnings": ["Nothing tests how far the two crystals would react in time, or whether this interface could be grown. Other faces, endings or oxygen contents can give very different values."], "caution": "Some of these results are doubtful; see the notes after them.", "substrate": {"formula": "Al2O3", "space_group": "C2/m", "lattice_lengths_A": [11.754, 2.903, 5.61], "face": "(100)", "cells_in_the_ending": 1, "outer_planes_before_relaxing": "AlO₂, Al at 0.9 Å, O₂ at 2.0 Å", "on_the_relaxed_bare_face": "each element's outermost atom lies at a depth of 0.0 Å for O and 0.3 Å for Al", "hse06_gap_eV": 6.64, "r2scan_rvv10_gap_without_spin_orbit_coupling_eV": 5.57, "spin_orbit_coupling_included": false, "bare_ionisation_energy_eV": 7.94, "bare_electron_affinity_eV": 1.3}, "film": {"formula": "MoSe2", "space_group": "P6_3/mmc", "lattice_lengths_A": [3.31, 3.31, 13.126], "face": "(0001)", "cells_in_the_ending": 1, "outer_planes_before_relaxing": "Se, Mo at 1.7 Å", "on_the_relaxed_bare_face": "each element's outermost atom lies at a depth of 0.0 Å for Se and 1.7 Å for Mo", "note": "The lattice lengths are the unstrained crystal's, and the bare levels the strained film's.", "hse06_gap_eV": 1.4, "r2scan_rvv10_gap_without_spin_orbit_coupling_eV": 1.0, "spin_orbit_coupling_included": true, "bare_ionisation_energy_eV": 5.35, "bare_electron_affinity_eV": 3.95}, "fit": "7 cells of MoSe₂(0001) on 4 of Al₂O₃(100), with [1-100] along [010], in 65.1 Å² and 244 atoms; the film is strained by +1.3% and −3.1% in the plane and +0.8% along its normal", "values": {"valence_offset_eV": 2.48, "conduction_offset_eV": -2.76, "work_of_separation_J_per_m2": 0.4, "shortest_distance_across_A": 3.2, "interface_dipole_eV": -0.11, "alignment": "straddling (type I), with the lower conduction edge in MoSe₂ and the higher valence edge in MoSe₂"}, "standard_errors": {}, "definitions": {"valence_offset_eV": "The film's valence edge less the substrate's.", "conduction_offset_eV": "The film's conduction edge less the substrate's.", "work_of_separation_J_per_m2": "The energy to part the interface into two relaxed slabs, with the film still strained.", "shortest_distance_across_A": "The shortest distance between an atom of the substrate and one of the film.", "interface_dipole_eV": "How far joining raises the film's levels against the substrate's, from where a common vacuum level puts them."}, "search": ["the learned potential PET-MAD, with D3's dispersion, relaxed 32 placings, and has a work of separation of 0.43 J/m² for this one", "Al₂O₃ ends, before relaxing and in one cell of its face, in AlO₂, Al at 0.9 Å, O₂ at 2.0 Å", "MoSe₂ ends, before relaxing and in one cell of its face, in Se, Mo at 1.7 Å"], "other_endings": [], "bonding": "shortest distance across 3.20 Å (Se–Al, the film's atom first); contacts within 1.17 times their covalent radii and 0.7 Å of both atoms' shortest: none", "structure": {"cell_A": [[-5.806, 0.0, 0.0], [-2.903, -11.219, 0.0], [0.0, 0.0, 60.48]], "symbols": "O O Al Al O O Al Al O O O O Al Al O O Al Al O O O O Al Al O O Al Al O O O O Al Al O O Al Al O O O O Al Al O O Al Al O O O O Al Al O O Al Al O O O O Al Al O O Al Al O O O O Al Al O O Al Al O O O O Al Al O O Al Al O O O O Al Al O O Al Al O O O O Al Al O O Al Al O O O O Al Al O O Al Al O O O O Al Al O O Al Al O O O O Al Al O O Al Al O O O O Al Al O O Al Al O O O O Al Al O O Al Al O O Se Mo Se Se Mo Se Se Mo Se Se Mo Se Se Mo Se Se Mo Se Se Mo Se Se Mo Se Se Mo Se Se Mo Se Se Mo Se Se Mo Se Se Mo Se Se Mo Se Se Mo Se Se Mo Se Se Mo Se Se Mo Se Se Mo Se Se Mo Se Se Mo Se Se Mo Se Se Mo Se Se Mo Se Se Mo Se Se Mo Se Se Mo Se Se Mo Se", "substrate_atoms": 160, "positions_from_the_learned_potential_A": [[-4.35, -4.47, 6.69], [-4.35, -1.3, 6.71], [-5.81, -0.08, 6.95], [-4.35, -2.89, 7.53], [-5.81, -2.91, 8.54], [-5.8, -0.05, 8.77], [-4.35, -0.09, 9.73], [-5.8, -2.81, 10.42], [-4.35, -1.64, 10.52], [-4.35, -4.16, 10.62], [-5.81, -2.97, 12.37], [-2.9, -5.5, 12.5], [-4.35, -4.33, 12.54], [-5.81, -1.45, 13.31], [-4.35, -1.5, 14.29], [-4.35, -4.2, 14.4], [-5.81, -4.25, 15.38], [-4.35, -1.37, 16.15], [-5.81, -0.2, 16.19], [-2.9, -2.73, 16.32], [-4.35, -1.55, 18.07], [-4.35, -4.08, 18.2], [-5.81, -2.9, 18.24], [-4.35, -0.02, 19.01], [-5.81, -0.07, 19.99], [-5.81, -2.78, 20.1], [-4.35, -2.83, 21.08], [-5.81, -5.56, 21.85], [-4.35, -4.38, 21.89], [-4.35, -1.3, 22.02], [-5.81, -0.12, 23.77], [-2.9, -2.63, 23.88], [-4.35, -1.47, 23.96], [-5.8, -4.19, 24.66], [-4.35, -4.23, 25.64], [-4.35, -1.37, 25.84], [-2.9, -1.39, 26.84], [-4.35, -4.21, 27.46], [-2.9, -2.98, 27.67], [-2.89, -5.42, 27.7], [-1.45, -4.47, 6.69], [-1.45, -1.3, 6.71], [-2.9, -0.08, 6.95], [-1.45, -2.89, 7.53], [-2.9, -2.91, 8.54], [-2.9, -0.05, 8.77], [-1.45, -0.09, 9.73], [-2.9, -2.81, 10.42], [-1.45, -1.64, 10.52], [-1.45, -4.16, 10.62], [-2.9, -2.97, 12.37], [-5.81, -5.5, 12.5], [-1.45, -4.33, 12.54], [-2.9, -1.45, 13.31], [-1.45, -1.5, 14.29], [-1.45, -4.2, 14.4], [-2.9, -4.25, 15.38], [-1.45, -1.37, 16.15], [-2.9, -0.2, 16.19], [-5.81, -2.73, 16.32], [-1.45, -1.55, 18.07], [-1.45, -4.08, 18.2], [-2.9, -2.9, 18.24], [-1.45, -0.02, 19.01], [-2.9, -0.07, 19.99], [-2.9, -2.78, 20.1], [-1.45, -2.83, 21.08], [-2.9, -5.56, 21.85], [-1.45, -4.38, 21.89], [-1.45, -1.3, 22.02], [-2.9, -0.12, 23.77], [-5.8, -2.64, 23.88], [-1.45, -1.47, 23.96], [-2.9, -4.19, 24.66], [-1.45, -4.23, 25.63], [-1.45, -1.37, 25.85], [-5.8, -1.39, 26.85], [-1.45, -4.2, 27.44], [-5.8, -2.98, 27.68], [-5.8, -5.43, 27.7], [-4.35, -10.08, 6.69], [-4.35, -6.91, 6.71], [-5.81, -5.69, 6.95], [-4.35, -8.5, 7.53], [-5.81, -8.52, 8.54], [-5.8, -5.66, 8.77], [-4.35, -5.7, 9.73], [-5.8, -8.42, 10.42], [-4.35, -7.25, 10.52], [-4.35, -9.77, 10.62], [-5.81, -8.58, 12.37], [-2.9, -11.11, 12.5], [-4.35, -9.94, 12.54], [-5.81, -7.06, 13.31], [-4.35, -7.11, 14.29], [-4.35, -9.81, 14.4], [-5.81, -9.86, 15.38], [-4.35, -6.98, 16.15], [-5.81, -5.81, 16.19], [-2.9, -8.34, 16.32], [-4.35, -7.16, 18.07], [-4.35, -9.69, 18.2], [-5.81, -8.51, 18.24], [-4.35, -5.63, 19.01], [-5.81, -5.68, 19.99], [-5.81, -8.39, 20.1], [-4.35, -8.44, 21.08], [-5.81, -11.17, 21.85], [-4.35, -9.99, 21.89], [-4.35, -6.91, 22.02], [-5.81, -5.73, 23.77], [-2.9, -8.25, 23.88], [-4.35, -7.08, 23.96], [-5.8, -9.8, 24.66], [-4.35, -9.84, 25.63], [-4.35, -6.98, 25.84], [-2.9, -7.0, 26.85], [-4.35, -9.82, 27.45], [-2.9, -8.58, 27.67], [-2.89, -11.04, 27.7], [-7.26, -10.08, 6.69], [-7.26, -6.91, 6.71], [-2.9, -5.69, 6.95], [-7.26, -8.5, 7.53], [-2.9, -8.52, 8.54], [-2.9, -5.66, 8.77], [-7.26, -5.7, 9.73], [-2.9, -8.42, 10.42], [-7.26, -7.25, 10.52], [-7.26, -9.77, 10.62], [-2.9, -8.58, 12.37], [-5.81, -11.11, 12.5], [-7.26, -9.94, 12.54], [-2.9, -7.06, 13.31], [-7.26, -7.11, 14.29], [-7.26, -9.81, 14.4], [-2.9, -9.86, 15.38], [-7.26, -6.98, 16.15], [-2.9, -5.81, 16.19], [-5.81, -8.34, 16.32], [-7.26, -7.16, 18.07], [-7.26, -9.69, 18.2], [-2.9, -8.51, 18.24], [-7.26, -5.63, 19.01], [-2.9, -5.68, 19.99], [-2.9, -8.39, 20.1], [-7.26, -8.44, 21.08], [-2.9, -11.17, 21.85], [-7.26, -9.99, 21.89], [-7.26, -6.91, 22.02], [-2.9, -5.73, 23.77], [-5.8, -8.24, 23.88], [-7.26, -7.08, 23.96], [-2.9, -9.8, 24.66], [-7.25, -9.84, 25.64], [-7.25, -6.98, 25.84], [-5.8, -7.0, 26.85], [-7.25, -9.81, 27.46], [-5.8, -8.59, 27.67], [-5.8, -11.04, 27.69], [-2.46, -7.72, 53.79], [-3.44, -6.12, 52.13], [-2.46, -7.72, 50.47], [-3.45, -6.12, 47.17], [-2.47, -7.72, 45.5], [-3.45, -6.12, 43.83], [-2.47, -7.72, 40.56], [-3.46, -6.12, 38.89], [-2.47, -7.72, 37.22], [-7.29, -6.13, 34.0], [-6.3, -7.73, 32.34], [-7.29, -6.13, 30.68], [-5.36, -9.33, 53.79], [-6.35, -7.72, 52.13], [-5.36, -9.33, 50.47], [-6.35, -7.72, 47.17], [-5.37, -9.32, 45.5], [-6.35, -7.72, 43.83], [-5.38, -9.32, 40.56], [-6.36, -7.72, 38.89], [-5.38, -9.32, 37.22], [-4.38, -7.73, 34.0], [-3.4, -9.33, 32.34], [-4.38, -7.72, 30.67], [-2.46, -1.31, 53.79], [-6.35, -10.93, 52.13], [-2.46, -1.31, 50.47], [-6.35, -10.93, 47.17], [-2.47, -1.31, 45.5], [-6.35, -10.93, 43.83], [-2.47, -1.31, 40.56], [-6.36, -10.93, 38.89], [-2.47, -1.31, 37.22], [-4.38, -10.93, 34.0], [-0.49, -1.31, 32.34], [-4.39, -10.93, 30.69], [-8.26, -10.93, 53.79], [-3.44, -9.33, 52.13], [-8.27, -10.93, 50.47], [-3.45, -9.32, 47.17], [-8.27, -10.93, 45.5], [-3.45, -9.32, 43.83], [-8.28, -10.93, 40.56], [-3.46, -9.32, 38.89], [-8.28, -10.93, 37.22], [-7.29, -9.33, 34.0], [-6.31, -10.93, 32.34], [-7.29, -9.34, 30.68], [-2.46, -4.52, 53.79], [-3.44, -2.92, 52.13], [-2.46, -4.52, 50.47], [-3.45, -2.91, 47.17], [-2.47, -4.52, 45.5], [-3.45, -2.91, 43.83], [-2.47, -4.51, 40.56], [-3.46, -2.91, 38.89], [-2.47, -4.51, 37.22], [-1.48, -2.92, 34.0], [-6.31, -4.53, 32.34], [-1.48, -2.92, 30.69], [-5.36, -2.91, 53.79], [-0.54, -1.31, 52.13], [-5.36, -2.91, 50.47], [-0.55, -1.31, 47.17], [-5.37, -2.91, 45.5], [-0.55, -1.31, 43.83], [-5.38, -2.91, 40.56], [-0.55, -1.31, 38.89], [-5.38, -2.91, 37.22], [-4.39, -1.31, 34.0], [-3.4, -2.91, 32.34], [-4.38, -1.31, 30.67], [-5.36, -6.12, 53.79], [-6.35, -4.52, 52.13], [-5.36, -6.12, 50.47], [-6.35, -4.52, 47.17], [-5.37, -6.12, 45.5], [-6.35, -4.52, 43.83], [-5.38, -6.12, 40.56], [-6.36, -4.51, 38.89], [-5.38, -6.12, 37.22], [-4.38, -4.52, 34.0], [-3.4, -6.13, 32.34], [-4.38, -4.51, 30.68]], "relaxed_positions_A": [[-4.35, -4.47, 6.69], [-4.35, -1.3, 6.71], [-5.81, -0.08, 6.95], [-4.35, -2.89, 7.53], [-5.81, -2.91, 8.54], [-5.8, -0.05, 8.77], [-4.35, -0.09, 9.73], [-5.8, -2.81, 10.42], [-4.35, -1.64, 10.52], [-4.35, -4.16, 10.62], [-5.81, -2.97, 12.37], [-2.9, -5.5, 12.5], [-4.35, -4.33, 12.54], [-5.81, -1.45, 13.31], [-4.35, -1.5, 14.29], [-4.35, -4.2, 14.4], [-5.81, -4.25, 15.38], [-4.35, -1.37, 16.15], [-5.81, -0.2, 16.19], [-2.9, -2.73, 16.32], [-4.35, -1.55, 18.07], [-4.35, -4.08, 18.2], [-5.81, -2.9, 18.24], [-4.35, -0.02, 19.01], [-5.81, -0.07, 19.99], [-5.81, -2.78, 20.1], [-4.35, -2.83, 21.08], [-5.81, -5.56, 21.85], [-4.35, -4.38, 21.89], [-4.35, -1.3, 22.02], [-5.81, -0.12, 23.78], [-2.9, -2.63, 23.89], [-4.35, -1.46, 23.96], [-5.8, -4.19, 24.67], [-4.36, -4.23, 25.64], [-4.36, -1.37, 25.85], [-2.91, -1.39, 26.86], [-4.36, -4.21, 27.47], [-2.91, -2.98, 27.67], [-2.9, -5.42, 27.7], [-1.45, -4.47, 6.69], [-1.45, -1.3, 6.71], [-2.9, -0.08, 6.95], [-1.45, -2.89, 7.53], [-2.9, -2.91, 8.54], [-2.9, -0.05, 8.77], [-1.45, -0.09, 9.73], [-2.9, -2.81, 10.42], [-1.45, -1.64, 10.52], [-1.45, -4.16, 10.62], [-2.9, -2.97, 12.37], [-5.81, -5.5, 12.5], [-1.45, -4.33, 12.54], [-2.9, -1.45, 13.31], [-1.45, -1.5, 14.29], [-1.45, -4.2, 14.4], [-2.9, -4.25, 15.38], [-1.45, -1.37, 16.15], [-2.9, -0.2, 16.19], [-5.81, -2.73, 16.32], [-1.45, -1.55, 18.07], [-1.45, -4.08, 18.2], [-2.9, -2.9, 18.24], [-1.45, -0.02, 19.01], [-2.9, -0.07, 19.99], [-2.9, -2.78, 20.1], [-1.45, -2.83, 21.08], [-2.9, -5.56, 21.85], [-1.45, -4.38, 21.89], [-1.45, -1.3, 22.02], [-2.9, -0.12, 23.78], [-5.8, -2.63, 23.89], [-1.45, -1.47, 23.97], [-2.91, -4.19, 24.67], [-1.45, -4.23, 25.64], [-1.46, -1.37, 25.85], [-5.81, -1.39, 26.86], [-1.46, -4.2, 27.45], [-5.81, -2.97, 27.67], [-5.81, -5.42, 27.7], [-4.35, -10.08, 6.69], [-4.35, -6.91, 6.71], [-5.81, -5.69, 6.95], [-4.35, -8.5, 7.53], [-5.81, -8.52, 8.54], [-5.8, -5.66, 8.77], [-4.35, -5.7, 9.73], [-5.8, -8.42, 10.42], [-4.35, -7.25, 10.52], [-4.35, -9.77, 10.62], [-5.81, -8.58, 12.37], [-2.9, -11.11, 12.5], [-4.35, -9.94, 12.54], [-5.81, -7.06, 13.31], [-4.35, -7.11, 14.29], [-4.35, -9.81, 14.4], [-5.81, -9.86, 15.38], [-4.35, -6.98, 16.15], [-5.81, -5.81, 16.19], [-2.9, -8.34, 16.32], [-4.35, -7.16, 18.07], [-4.35, -9.69, 18.2], [-5.81, -8.51, 18.24], [-4.35, -5.63, 19.01], [-5.81, -5.68, 19.99], [-5.81, -8.39, 20.1], [-4.35, -8.44, 21.08], [-5.81, -11.17, 21.85], [-4.35, -9.99, 21.89], [-4.35, -6.91, 22.02], [-5.81, -5.73, 23.78], [-2.9, -8.24, 23.89], [-4.35, -7.08, 23.97], [-5.81, -9.8, 24.67], [-4.36, -9.84, 25.64], [-4.36, -6.98, 25.85], [-2.91, -7.0, 26.86], [-4.36, -9.82, 27.46], [-2.91, -8.58, 27.67], [-2.9, -11.04, 27.7], [-7.26, -10.08, 6.69], [-7.26, -6.91, 6.71], [-2.9, -5.69, 6.95], [-7.26, -8.5, 7.53], [-2.9, -8.52, 8.54], [-2.9, -5.66, 8.77], [-7.26, -5.7, 9.73], [-2.9, -8.42, 10.42], [-7.26, -7.25, 10.52], [-7.26, -9.77, 10.62], [-2.9, -8.58, 12.37], [-5.81, -11.11, 12.5], [-7.26, -9.94, 12.54], [-2.9, -7.06, 13.31], [-7.26, -7.11, 14.29], [-7.26, -9.81, 14.4], [-2.9, -9.86, 15.38], [-7.26, -6.98, 16.15], [-2.9, -5.81, 16.19], [-5.81, -8.34, 16.32], [-7.26, -7.16, 18.07], [-7.26, -9.69, 18.2], [-2.9, -8.51, 18.24], [-7.26, -5.63, 19.01], [-2.9, -5.68, 19.99], [-2.9, -8.39, 20.1], [-7.26, -8.44, 21.08], [-2.9, -11.17, 21.85], [-7.26, -9.99, 21.89], [-7.26, -6.91, 22.02], [-2.9, -5.73, 23.78], [-5.81, -8.24, 23.89], [-7.26, -7.08, 23.97], [-2.9, -9.8, 24.67], [-7.26, -9.84, 25.64], [-7.26, -6.98, 25.85], [-5.81, -7.0, 26.86], [-7.26, -9.81, 27.47], [-5.8, -8.58, 27.67], [-5.81, -11.04, 27.7], [-2.48, -7.73, 53.89], [-3.47, -6.12, 52.22], [-2.49, -7.72, 50.56], [-3.47, -6.12, 47.26], [-2.49, -7.72, 45.59], [-3.47, -6.12, 43.93], [-2.5, -7.72, 40.65], [-3.48, -6.12, 38.98], [-2.5, -7.72, 37.31], [-7.25, -6.12, 33.99], [-6.26, -7.72, 32.32], [-7.25, -6.13, 30.65], [-5.39, -9.33, 53.89], [-6.37, -7.73, 52.22], [-5.39, -9.33, 50.56], [-6.38, -7.72, 47.26], [-5.39, -9.33, 45.59], [-6.38, -7.72, 43.93], [-5.4, -9.33, 40.65], [-6.38, -7.72, 38.98], [-5.4, -9.32, 37.31], [-4.34, -7.72, 33.99], [-3.36, -9.32, 32.32], [-4.34, -7.71, 30.65], [-2.48, -1.31, 53.89], [-6.37, -10.93, 52.22], [-2.49, -1.31, 50.56], [-6.38, -10.93, 47.26], [-2.49, -1.31, 45.59], [-6.38, -10.93, 43.93], [-2.5, -1.31, 40.65], [-6.38, -10.93, 38.98], [-2.5, -1.31, 37.31], [-4.34, -10.93, 33.98], [-0.45, -1.31, 32.32], [-4.35, -10.92, 30.66], [-8.29, -10.93, 53.89], [-3.47, -9.33, 52.22], [-8.29, -10.93, 50.56], [-3.47, -9.33, 47.26], [-8.3, -10.93, 45.59], [-3.47, -9.33, 43.93], [-8.3, -10.93, 40.65], [-3.48, -9.33, 38.98], [-8.3, -10.93, 37.31], [-7.25, -9.33, 33.98], [-6.27, -10.94, 32.32], [-7.25, -9.34, 30.66], [-2.48, -4.52, 53.89], [-3.47, -2.92, 52.22], [-2.49, -4.52, 50.56], [-3.47, -2.91, 47.26], [-2.49, -4.52, 45.59], [-3.47, -2.91, 43.93], [-2.5, -4.52, 40.65], [-3.48, -2.91, 38.98], [-2.5, -4.52, 37.31], [-1.44, -2.91, 33.98], [-6.27, -4.52, 32.32], [-1.45, -2.92, 30.66], [-5.39, -2.92, 53.89], [-0.57, -1.31, 52.22], [-5.39, -2.92, 50.56], [-0.57, -1.31, 47.26], [-5.39, -2.91, 45.59], [-0.57, -1.31, 43.93], [-5.4, -2.91, 40.65], [-0.58, -1.31, 38.98], [-5.4, -2.91, 37.31], [-4.35, -1.31, 33.99], [-3.36, -2.91, 32.32], [-4.34, -1.31, 30.65], [-5.39, -6.12, 53.89], [-6.37, -4.52, 52.22], [-5.39, -6.12, 50.56], [-6.38, -4.52, 47.26], [-5.39, -6.12, 45.59], [-6.38, -4.52, 43.93], [-5.4, -6.12, 40.65], [-6.38, -4.52, 38.98], [-5.4, -6.12, 37.31], [-4.35, -4.52, 33.98], [-3.36, -6.12, 32.32], [-4.34, -4.51, 30.66]], "largest_force_eV_per_A": 0.041}, "notes_on_the_results": {"warnings": ["The joined cell has rearranged, moving an atom of Se in MoSe₂ by 2.0 Å, and another search could end elsewhere.", "Alone, the slab of MoSe₂ has rearranged, moving an atom of Se by 1.8 Å, much as in the joined cell. Its bare levels are that slab's, and the work is measured against it."]}, "run_times": ["structure search with the learned potential PET-MAD and D3 (244 atoms): 820 s on 16 vCPUs (Intel Xeon).", "r²SCAN+rVV10 potentials and edges of a bulk crystal in our DFT code, 2 runs (6 to 10 atoms): 5 s each on 16 vCPUs (AMD EPYC, Intel Xeon).", "HSE06 band edges of a bulk crystal in our DFT code, 2 runs (6 to 10 atoms): 9 to 27 s each on 16 vCPUs (AMD EPYC, Intel Xeon).", "r²SCAN+rVV10 relaxation of a slab in our DFT code, 3 runs (84 to 244 atoms): 90 to 2,644 s each on 16 vCPUs (AMD EPYC).", "r²SCAN+rVV10 single point of a slab in our DFT code, 3 runs (84 to 244 atoms): 50 to 323 s each on 16 vCPUs (AMD EPYC)."]}